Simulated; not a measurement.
{"series": "Adsorption of Mo(CO)6 on fluorinated crystalline oxides, beyond DFT", "what_changes": "the oxide", "about": "These values are gathered from the members' own records, and the series may have further members that aren't given here. A pair of members is compared in the methods that have both. The methods disagree on it if two put it in opposite orders, each by more than any stated margin, and it's otherwise too close to tell if one is within that margin. Signs are counted likewise. A percentage is null where the mean size is within the margin. Agreement between methods doesn't show that they're right.", "quantities": [{"quantity": "adsorption energy, in eV", "methods_and_checks": ["Plane-wave PAW DFT, with one adsorbate in a periodic slab's cell. A learned potential proposed the poses, r²SCAN+rVV10 relaxed the best, and the other functionals took its lowest structure, which they relaxed again on metals and left as it was elsewhere, so another form may be lower in them. Each value is for the lowest structure found in which the adsorbate stays whole, counted from the clean slab and the free adsorbate, and is negative for binding. A member that reacted in every start, or in effect in its lowest structure, is missing. Reactions weren't searched for and no barrier was calculated, so a member with no remark on a lower product may be only metastable too. Members can also differ in their cell, as each one's coverage shows, and unlike surfaces in their slab's thickness and in how fully they're ended. The methods beyond DFT are single points on r²SCAN+rVV10's structures. The RPA takes the whole slab and PBEsol's orbitals, and rSE adds renormalised single excitations. A CCSD(T)-corrected value is RPA+rSE's on the slab, or failing that r²SCAN+rVV10's, plus CCSD(T)'s difference from it on a capped cluster."], "members": [{"member": "α-cristobalite SiO₂(101) with 4.9 F per nm²", "note": "0.6 per nm²; no bond to the surface; in r²SCAN+rVV10 its class is unchecked against measurements; in CCSD(T) its class is unchecked against measurements; a value beyond DFT has a doubt", "CCSD(T)-corrected": -0.45, "RPA+rSE": -0.47, "RPA": -0.38, "r²SCAN+rVV10": -0.53, "rev-vdW-DF2": -0.39, "RPBE-D3": -0.44, "HSE06-D3": -0.55, "ωB97M-V": -0.53}, {"member": "fluorinated monoclinic HfO₂(-111), with 18.3 F per nm²", "note": "0.8 per nm²; O bonded to the surface's Hf at 2.44 Å, with 1 Hf–F bond of the slab opened; counted from a metastable form of the clean slab; in r²SCAN+rVV10 its class is unchecked against measurements; in RPA+rSE its class is unchecked against measurements", "RPA+rSE": -0.69, "RPA": -0.63, "r²SCAN+rVV10": -0.7, "rev-vdW-DF2": -0.44, "RPBE-D3": -0.31, "HSE06-D3": -0.8, "ωB97M-V": -0.72}], "agreement": {"margin": 0.05, "all methods": {"on_each_member's_sign": {"agree": 2, "disagree": 0}, "on_each_pair's_order": {"agree": 0, "disagree": 1}}, "RPA against RPA+rSE": {"on_each_member's_sign": {"agree": 2, "disagree": 0}, "on_each_pair's_order": {"agree": 1, "disagree": 0}, "mean_difference": 0.075, "mean_absolute_difference_as_percent_of_the_mean_size": 12.9, "mean_absolute_difference_in_changes_between_members_as_percent_of_their_mean_size": 13.6}, "r²SCAN+rVV10 against RPA+rSE": {"on_each_member's_sign": {"agree": 2, "disagree": 0}, "on_each_pair's_order": {"agree": 1, "disagree": 0}, "mean_difference": -0.035, "mean_absolute_difference_as_percent_of_the_mean_size": 6.0, "mean_absolute_difference_in_changes_between_members_as_percent_of_their_mean_size": 22.7}, "rev-vdW-DF2 against RPA+rSE": {"on_each_member's_sign": {"agree": 2, "disagree": 0}, "on_each_pair's_order": {"agree": 0, "disagree": 0, "too_close_to_tell": 1}, "mean_difference": 0.165, "mean_absolute_difference_as_percent_of_the_mean_size": 28.4, "mean_absolute_difference_in_changes_between_members_as_percent_of_their_mean_size": 77.3}, "RPBE-D3 against RPA+rSE": {"on_each_member's_sign": {"agree": 2, "disagree": 0}, "on_each_pair's_order": {"agree": 0, "disagree": 1}, "mean_difference": 0.205, "mean_absolute_difference_as_percent_of_the_mean_size": 35.3, "mean_absolute_difference_in_changes_between_members_as_percent_of_their_mean_size": 159.1}, "HSE06-D3 against RPA+rSE": {"on_each_member's_sign": {"agree": 2, "disagree": 0}, "on_each_pair's_order": {"agree": 1, "disagree": 0}, "mean_difference": -0.095, "mean_absolute_difference_as_percent_of_the_mean_size": 16.4, "mean_absolute_difference_in_changes_between_members_as_percent_of_their_mean_size": 13.6}, "ωB97M-V against RPA+rSE": {"on_each_member's_sign": {"agree": 2, "disagree": 0}, "on_each_pair's_order": {"agree": 1, "disagree": 0}, "mean_difference": -0.045, "mean_absolute_difference_as_percent_of_the_mean_size": 7.8, "mean_absolute_difference_in_changes_between_members_as_percent_of_their_mean_size": 13.6}}}]}